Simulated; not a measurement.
{"formula": "Rb6AtCl5", "space_group": "C2/m", "property": "orbital make-up of the electronic states", "method": {"name": "r²SCAN+rVV10, with Löwdin's projections of the states", "program": "our DFT code", "known_error": "In our tests on 61 crystals, our DFT code and VASP agreed within 0.05 eV on a centre and 1 point on a share nine times in ten, but another choice of orbitals often changes a share by 10 to 60% of itself, and typically moves a centre by 0.1 eV, or by 0.3 for an early metal's d and 0.7 for a metal's p."}, "notes": ["Our DFT code projects the states on free atoms' orbitals, made orthogonal by Löwdin's method, and our own script averages over energy, so counts and shares are approximate.", "A shell's centre is the mean energy of the middle 80% of its filled states, over all its element's atoms, and its marks are the means around their 10% and 90% points. Its count includes its share of the bonds, so a formally empty shell has one too.", "Energies are from the valence-band top, and states are counted down to −17 eV. A shell may have gaps between its marks, so its centre is a mean and needn't be a level. Weight in a distant band can pull a mark far out, and the centre too.", "The shares of the highest filled and the lowest empty state are means over any states that are degenerate with them. Those within 0.3 eV can differ, since a flatter band nearby can outweigh that state.", "These states are calculated without spin–orbit coupling, which would split At 6p and Rb 4p.", "The remaining notes are on the crystal's structure and ground state.", "Nearly all the compounds of At from which the hull is built are copies of like elements' compounds, so a missing competing phase is likelier than usual.", "Spin–orbit coupling, left out unless a result names it, is strong in At. In our r²SCAN tests it raised four astatides' formation energies by 0.2 eV per At atom, lowered KAtF₄'s by as much, and narrowed the astatides' gaps by up to 0.9 eV.", "The gap in r²SCAN+rVV10 is typically 20 to 30% too narrow, by our tests.", "With spin–orbit coupling a gap in r²SCAN+rVV10 is usually too narrow, so it needn't be nearer the real one than the gap without."], "caution": "Some of these results are doubtful; see the notes after them.", "values": {"filled_shells": {"Rb 4p": {"electrons_per_atom": 6.0, "centre_eV": -9.21, "lower_mark_eV": -9.3, "upper_mark_eV": -9.1}, "At 6p": {"electrons_per_atom": 5.7, "centre_eV": -0.1, "lower_mark_eV": -0.5, "upper_mark_eV": 0.0}, "Cl 3p": {"electrons_per_atom": 5.8, "centre_eV": -1.26, "lower_mark_eV": -1.5, "upper_mark_eV": -1.1}}, "shares_within_0.3_eV_of_the_valence_band_top_percent": {"At 6p": 89, "Cl 3p": 7, "the rest": 4}, "shares_within_0.3_eV_of_the_conduction_band_bottom_percent": {"Cl 3p": 1, "At 6p": 1, "the rest": 98}, "shares_of_the_highest_filled_state_percent": {"At 6p": 87, "Cl 3p": 10, "the rest": 3}, "shares_of_the_lowest_empty_state_percent": {"the rest": 100}}, "structure": {"cell": {"a": 8.234, "b": 14.236, "c": 8.218, "beta": 109.67}, "sites": [["Rb", "4i", 0.2683, 0, 0.7384], ["Rb", "8j", 0.2337, 0.3214, 0.7393], ["At", "2a", 0, 0, 0], ["Cl", "2d", 0, 0.5, 0.5], ["Cl", "4g", 0, 0.3324, 0], ["Cl", "4h", 0, 0.1602, 0.5]], "relaxed_in": "r²SCAN+rVV10", "starting_structure": "a guess, made by putting other elements into another crystal's structure, with its cell estimated from like compounds, by learned potentials and a fit to DFT's volumes"}, "ground_state": {"method": "r²SCAN+rVV10", "program": "our DFT code", "energy_above_hull_meV_per_atom": 26, "magnetic_order": "none"}, "notes_on_the_results": {"notes": ["The highest energy at which Rb 4p holds most of the states is −9.03 eV, and the next band begins 7.30 eV above that.", "The rest of the states lies in shells that aren't named, such as most elements' outer s, or in no orbital, as between the atoms. At the conduction-band bottom it is so large that the named shells are a poor description. Most metals' empty p shells aren't projected on, so their neighbours' counts and shares take in part of that weight."]}, "run_times": {"this_property": ["Our DFT code, r²SCAN+rVV10 single point with density of states (12 atoms, 4×4×4 k-mesh, 448-point k-mesh for the density of states): 55 s on 16 vCPUs (Intel Xeon)."]}}